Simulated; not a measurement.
{"material": "Pnma MoO₃(100) on P31c Si₃N₄(10-10)", "family": "junctions of semiconductors and insulators", "design": {"substrate": "Si3N4 P31c", "film": "MoO3", "fit": 1}, "method": "One abrupt interface between two stoichiometric slabs in vacuum, at 0 K, with the film strained to the substrate. Indices are on the axes of each space group's standard setting. Each crystal was relaxed beforehand in r²SCAN+rVV10 in VASP. The learned potential PET-MAD ranked its faces and endings, and with D3 chose the arrangement, and but for magnetic metals and some other magnets set the film's thinning and inner displacements and each slab's far face, which DFT holds as they are. r²SCAN+rVV10 in our DFT code (PAW, 480 eV, dipole correction) relaxed up to 6 Å on each side of the interface, and the same atoms of each slab alone, for up to three pairs of endings. The values are those of the pair with the highest work of separation less the cost of its two cuts, which is the potential's less what the bare slabs gain in DFT. Band edges are those of the unstrained bulk crystals in HSE06, plus any spin–orbit shift from r²SCAN in VASP, lined up by the atoms' potentials in each slab's middle, and followed to the interface along any field there.", "check_against_measurements": {"summary": "The valence offsets were compared with published measurements on 103 pairs, whatever face was measured, and the conduction offsets on 40, many of them derived from measured gaps. They were 0.91 and 0.93 eV off (root mean square). Half of the valence offsets were within 0.38 eV, but 19 missed by over 1 eV, and the worst by 3.9 eV. Sorted afterwards, those with a face that is said to be made neutral by a partly filled plane, or with a warning of a field, did no better than predicting no change, and those with a gap of over 6 eV were about 1.2 eV off. The work and the dipole are unchecked. About a fifth of the library was added after this comparison: most of its magnets, ordered alloys and semimetals, every crystal of over 24 atoms, and those with Pr, Nd or a noble gas.", "properties": {"valence offset": {"bar": "missed, with a mean error in a change of 0.92 eV, against a bar of 0.35 and 1.76 for predicting no change", "least_change_taken_as_resolved": "0.95 eV"}, "conduction offset": {"bar": "missed, with a mean error in a change of 0.70 eV, against a bar of 0.35 and 1.42 for predicting no change", "least_change_taken_as_resolved": "0.95 eV"}}}, "warnings": ["Only those faces of Si₃N₄ that have small cells were tried, so it may have one of lower energy.", "Nothing tests how far the two crystals would react in time, or whether this interface could be grown. Other faces, endings or oxygen contents can give very different values."], "caution": "Some of these results are doubtful; see the notes after them.", "substrate": {"formula": "Si3N4", "space_group": "P31c", "lattice_lengths_A": [7.744, 7.744, 5.614], "face": "(10-10)", "cells_in_the_ending": 1, "outer_planes_before_relaxing": "Si, SiN at 0.7 Å, N₄ at 1.2 Å, Si at 1.7 Å (the cut goes through a plane of Si₂, and leaves it partly filled, with Si)", "on_the_relaxed_bare_face": "each element's outermost atom lies at a depth of 0.0 Å for Si and 0.1 Å for N", "hse06_gap_eV": 6.14, "r2scan_rvv10_gap_without_spin_orbit_coupling_eV": 5.31, "spin_orbit_coupling_included": false, "bare_ionisation_energy_eV": 6.66, "bare_electron_affinity_eV": 0.52}, "film": {"formula": "MoO3", "space_group": "Pnma", "lattice_lengths_A": [13.616, 3.687, 3.901], "face": "(100)", "cells_in_the_ending": 1, "outer_planes_before_relaxing": "O, MoO at 1.8 Å, O at 2.2 Å", "on_the_relaxed_bare_face": "each element's outermost atom lies at a depth of 0.0 Å for O and 1.7 Å for Mo", "note": "The lattice lengths are the unstrained crystal's, and the bare levels the strained film's.", "hse06_gap_eV": 3.2, "r2scan_rvv10_gap_without_spin_orbit_coupling_eV": 2.25, "spin_orbit_coupling_included": true, "bare_ionisation_energy_eV": 9.51, "bare_electron_affinity_eV": 6.31}, "fit": "6 cells of MoO₃(100) on 2 of Si₃N₄(10-10), with [001] along [1-210], in 86.9 Å² and 312 atoms; the film is strained by +1.5% and −0.8% in the plane and −0.7% along its normal", "values": {"valence_offset_eV": -1.96, "conduction_offset_eV": -4.9, "work_of_separation_J_per_m2": 1.21, "shortest_distance_across_A": 1.63, "interface_dipole_eV": 0.89, "alignment": "staggered (type II), with the lower conduction edge in MoO₃ and the higher valence edge in Si₃N₄"}, "standard_errors": {}, "definitions": {"valence_offset_eV": "The film's valence edge less the substrate's.", "conduction_offset_eV": "The film's conduction edge less the substrate's.", "work_of_separation_J_per_m2": "The energy to part the interface into two relaxed slabs, with the film still strained.", "shortest_distance_across_A": "The shortest distance between an atom of the substrate and one of the film.", "interface_dipole_eV": "How far joining raises the film's levels against the substrate's, from where a common vacuum level puts them."}, "search": ["the learned potential PET-MAD, with D3's dispersion, relaxed 32 placings of 2 pairs of endings, and has a work of separation of 1.45 J/m² for this one", "Si₃N₄ ends, before relaxing and in one cell of its face, in Si, SiN at 0.7 Å, N₄ at 1.2 Å, Si at 1.7 Å (the cut goes through a plane of Si₂, and leaves it partly filled, with Si)", "MoO₃ ends, before relaxing and in one cell of its face, in O, MoO at 1.8 Å, O at 2.2 Å"], "other_endings": ["in the same DFT with Si₃N₄ ending in N₂, Si₂N at 0.5 Å, Si at 1.1 Å, Si at 1.7 Å (the cut goes through a plane of N₄, and leaves it partly filled, with N₂), which ranks 1.26 J/m² behind: valence offset −1.16 eV, conduction offset −4.10 eV, dipole −0.09 eV and work of separation 0.17 J/m², with a bare ionisation energy of 8.43 eV for Si₃N₄ and O–N nearest across (its joined cell's furthest atom, of N, moved 1.23 Å; less sure, for a rearranged joined cell and a rearranged bare slab)"], "bonding": "shortest distance across 1.63 Å (O–Si, the film's atom first); contacts within 1.17 times their covalent radii and 0.7 Å of both atoms' shortest: O–Si 3.5 per nm² at 1.63–1.68 Å", "structure": {"cell_A": [[0.0, 7.744, 0.0], [-11.227, 0.0, 0.0], [0.0, 0.0, 53.76]], "symbols": "Si Si N N N N N Si Si Si Si N N N N N N Si Si Si Si N N N N N Si Si Si Si N N N N N Si Si Si Si N N N N N N Si Si Si Si N N N N N Si Si Si Si N N N N N Si Si Si Si N N N N N N Si Si Si Si N N N N N Si Si Si Si N N N N N Si Si Si Si N N N N N N Si Si Si Si N N N N N Si Si Si Si N N N N N Si Si Si Si N N N N N N Si Si Si Si N N N N N Si Si Si Si N N N N N Si Si Si Si N N N N N N Si Si Si Si N N N N N Si Si O Mo O O O O Mo O O Mo O O O O Mo O O Mo O O O O Mo O O Mo O O O O Mo O O Mo O O O O Mo O O Mo O O O O Mo O O Mo O O O O Mo O O Mo O O O O Mo O O Mo O O O O Mo O O Mo O O O O Mo O O Mo O O O O Mo O O Mo O O O O Mo O O Mo O O O O Mo O O Mo O O O O Mo O O Mo O O O O Mo O O Mo O O O O Mo O O Mo O O O O Mo O O Mo O O O O Mo O", "substrate_atoms": 168, "positions_from_the_learned_potential_A": [[-0.04, 0.75, 6.68], [-2.97, 2.34, 7.3], [-4.02, 1.05, 6.82], [-1.34, 1.63, 7.15], [-3.43, 3.83, 6.95], [-5.53, 6.88, 7.17], [-2.66, 6.31, 7.53], [-3.93, 7.31, 7.78], [-1.16, 6.42, 8.29], [-1.21, 1.58, 8.97], [-2.96, 4.72, 8.27], [-1.27, 4.86, 8.97], [-2.72, 2.3, 9.12], [-4.03, 7.73, 9.45], [-1.15, 7.7, 9.46], [-5.45, 2.43, 9.46], [-4.15, 4.97, 9.58], [-0.03, 4.11, 9.89], [-4.01, 1.61, 9.98], [-4.0, 6.41, 10.53], [-1.17, 7.4, 11.14], [-5.39, 6.51, 11.55], [-2.6, 6.5, 11.53], [-0.32, 3.87, 11.63], [-4.08, 1.69, 11.7], [-1.28, 1.16, 12.01], [-0.0, 2.3, 12.28], [-0.0, 5.22, 12.66], [-2.81, 1.35, 12.83], [-2.81, 6.17, 13.21], [-4.08, 5.03, 13.48], [-1.28, 5.56, 13.79], [-3.12, 7.74, 13.86], [-5.4, 2.66, 13.96], [-2.59, 2.63, 13.99], [-3.97, 3.56, 14.4], [-1.17, 2.56, 14.98], [-1.17, 5.5, 15.52], [-2.81, 0.22, 15.55], [-1.28, 1.03, 15.79], [-2.59, 6.32, 16.08], [-3.97, 3.87, 16.1], [-1.16, 3.87, 16.1], [-5.4, 6.32, 16.12], [-4.08, 1.03, 16.4], [-0.0, 0.22, 16.65], [-3.97, 5.5, 16.68], [-3.97, 2.56, 17.22], [-1.17, 3.56, 17.8], [-5.4, 2.63, 18.21], [-2.59, 2.66, 18.23], [-0.32, 0.0, 18.33], [-4.08, 5.56, 18.41], [-1.28, 5.03, 18.71], [-0.0, 6.17, 18.98], [-0.0, 1.35, 19.37], [-2.81, 5.22, 19.53], [-2.81, 2.3, 19.92], [-4.08, 1.16, 20.19], [-1.24, 1.72, 20.51], [-3.13, 3.88, 20.56], [-5.4, 6.51, 20.65], [-2.58, 6.53, 20.61], [-3.98, 7.4, 21.06], [-1.2, 6.46, 21.65], [-1.2, 1.63, 22.27], [-2.84, 4.1, 22.28], [-1.32, 4.96, 22.51], [-2.63, 2.44, 22.7], [-3.94, 7.69, 22.71], [-1.2, 7.74, 22.78], [-5.48, 2.3, 23.03], [-4.05, 4.86, 23.21], [-0.05, 4.69, 23.66], [-3.97, 1.56, 23.25], [-3.98, 6.43, 23.92], [-1.2, 7.25, 24.47], [-5.51, 6.28, 24.61], [-2.78, 6.83, 25.05], [-0.31, 3.2, 24.43], [-4.07, 1.58, 24.97], [-1.24, 0.9, 25.48], [-11.22, 2.01, 25.67], [-2.94, 0.66, 25.82], [-5.66, 0.75, 6.68], [-8.59, 2.34, 7.3], [-9.63, 1.05, 6.82], [-6.95, 1.63, 7.15], [-9.04, 3.83, 6.95], [-11.15, 6.88, 7.17], [-8.28, 6.31, 7.53], [-9.55, 7.31, 7.78], [-6.77, 6.42, 8.29], [-6.82, 1.58, 8.97], [-8.57, 4.72, 8.27], [-6.88, 4.86, 8.97], [-8.33, 2.3, 9.12], [-9.64, 7.73, 9.45], [-6.77, 7.7, 9.46], [-11.06, 2.43, 9.46], [-9.76, 4.97, 9.58], [-5.64, 4.11, 9.89], [-9.63, 1.61, 9.98], [-9.61, 6.41, 10.53], [-6.79, 7.4, 11.14], [-11.0, 6.51, 11.55], [-8.21, 6.5, 11.53], [-5.93, 3.87, 11.63], [-9.7, 1.69, 11.7], [-6.89, 1.16, 12.01], [-5.61, 2.3, 12.28], [-5.61, 5.22, 12.66], [-8.42, 1.35, 12.83], [-8.42, 6.17, 13.21], [-9.7, 5.03, 13.48], [-6.89, 5.56, 13.79], [-8.74, 7.74, 13.86], [-11.01, 2.66, 13.96], [-8.2, 2.63, 13.99], [-9.59, 3.56, 14.4], [-6.78, 2.56, 14.98], [-6.78, 5.5, 15.52], [-8.42, 0.22, 15.55], [-6.89, 1.03, 15.79], [-8.2, 6.32, 16.08], [-9.58, 3.87, 16.1], [-6.78, 3.87, 16.1], [-11.01, 6.32, 16.12], [-9.7, 1.03, 16.4], [-5.61, 0.22, 16.65], [-9.59, 5.5, 16.68], [-9.59, 2.56, 17.22], [-6.78, 3.56, 17.8], [-11.01, 2.63, 18.21], [-8.2, 2.66, 18.23], [-5.93, 0.0, 18.33], [-9.7, 5.56, 18.41], [-6.89, 5.03, 18.71], [-5.61, 6.17, 18.98], [-5.61, 1.35, 19.37], [-8.42, 5.22, 19.53], [-8.42, 2.3, 19.92], [-9.7, 1.16, 20.19], [-6.88, 1.71, 20.49], [-8.72, 3.88, 20.58], [-11.01, 6.53, 20.66], [-8.21, 6.51, 20.65], [-9.59, 7.42, 21.11], [-6.8, 6.4, 21.66], [-6.81, 1.61, 22.23], [-8.4, 4.1, 22.29], [-6.9, 4.94, 22.57], [-8.25, 2.44, 22.77], [-9.63, 0.01, 22.79], [-6.87, 7.72, 22.71], [-11.12, 2.41, 23.16], [-9.63, 4.94, 23.14], [-5.73, 4.68, 23.9], [-9.59, 1.61, 23.42], [-9.58, 6.46, 23.98], [-6.78, 7.3, 24.39], [-11.16, 6.14, 24.64], [-8.34, 6.86, 25.07], [-6.15, 3.77, 25.22], [-9.66, 1.51, 25.16], [-6.77, 1.01, 25.29], [-5.7, 2.25, 24.88], [-8.34, 0.69, 25.86], [-5.75, 5.08, 47.08], [-5.75, 4.92, 45.42], [-5.75, 3.19, 45.2], [-7.62, 5.19, 44.91], [-5.75, 1.32, 43.06], [-7.63, 3.31, 42.79], [-7.62, 1.58, 42.56], [-7.62, 1.43, 40.89], [-5.75, 3.36, 40.31], [-5.75, 3.52, 38.64], [-5.75, 1.38, 38.41], [-7.62, 3.25, 38.13], [-5.74, 3.23, 36.3], [-7.61, 5.1, 36.02], [-7.62, 2.96, 35.8], [-7.62, 3.12, 34.13], [-5.74, 5.05, 33.54], [-5.75, 4.88, 31.89], [-5.74, 3.11, 31.63], [-7.61, 5.07, 31.36], [-5.75, 1.32, 29.02], [-7.67, 3.17, 29.06], [-7.64, 1.44, 29.13], [-8.32, 0.93, 27.46], [-5.75, 1.21, 47.08], [-5.75, 1.05, 45.42], [-5.75, 7.06, 45.2], [-7.62, 1.32, 44.91], [-5.75, 5.19, 43.06], [-7.63, 7.18, 42.79], [-7.62, 5.45, 42.56], [-7.62, 5.3, 40.89], [-5.75, 7.24, 40.31], [-5.75, 7.39, 38.64], [-5.75, 5.26, 38.41], [-7.62, 7.12, 38.13], [-5.74, 7.1, 36.3], [-7.61, 1.22, 36.02], [-7.62, 6.83, 35.8], [-7.62, 6.99, 34.13], [-5.74, 1.18, 33.54], [-5.74, 1.04, 31.9], [-5.74, 7.04, 31.63], [-7.57, 1.29, 31.2], [-5.75, 5.04, 29.51], [-7.54, 7.12, 29.37], [-7.62, 5.39, 29.05], [-7.68, 5.31, 27.39], [-9.49, 5.08, 47.08], [-9.49, 4.92, 45.42], [-9.5, 3.19, 45.2], [-0.14, 5.19, 44.91], [-9.5, 1.32, 43.06], [-0.14, 3.31, 42.79], [-0.13, 1.58, 42.56], [-0.13, 1.43, 40.89], [-9.49, 3.36, 40.31], [-9.49, 3.52, 38.64], [-9.49, 1.38, 38.41], [-0.13, 3.25, 38.13], [-9.49, 3.23, 36.3], [-0.13, 5.1, 36.02], [-0.13, 2.96, 35.8], [-0.13, 3.12, 34.13], [-9.49, 5.05, 33.54], [-9.49, 4.9, 31.89], [-9.51, 3.14, 31.66], [-0.14, 5.25, 31.35], [-9.59, 1.29, 29.65], [-0.15, 3.35, 29.56], [-0.11, 1.7, 29.12], [-11.17, 2.12, 27.33], [-9.49, 1.21, 47.08], [-9.49, 1.05, 45.42], [-9.5, 7.06, 45.2], [-0.14, 1.32, 44.91], [-9.5, 5.19, 43.06], [-0.14, 7.18, 42.79], [-0.13, 5.45, 42.56], [-0.13, 5.3, 40.89], [-9.49, 7.24, 40.31], [-9.49, 7.39, 38.64], [-9.49, 5.26, 38.41], [-0.13, 7.12, 38.13], [-9.49, 7.1, 36.3], [-0.13, 1.22, 36.02], [-0.13, 6.83, 35.8], [-0.13, 6.99, 34.13], [-9.49, 1.18, 33.54], [-9.5, 1.03, 31.89], [-9.42, 7.03, 31.66], [-0.14, 1.21, 31.36], [-9.5, 5.2, 29.56], [-0.11, 7.24, 28.87], [-0.13, 5.5, 29.03], [-0.13, 4.97, 27.44], [-2.01, 5.08, 47.08], [-2.01, 4.92, 45.42], [-2.01, 3.19, 45.2], [-3.88, 5.19, 44.91], [-2.01, 1.32, 43.06], [-3.88, 3.31, 42.79], [-3.87, 1.58, 42.56], [-3.88, 1.43, 40.89], [-2.0, 3.36, 40.31], [-2.0, 3.52, 38.64], [-2.0, 1.38, 38.41], [-3.88, 3.25, 38.13], [-2.0, 3.23, 36.3], [-3.87, 5.1, 36.02], [-3.87, 2.96, 35.8], [-3.87, 3.12, 34.13], [-2.0, 5.05, 33.54], [-2.0, 4.9, 31.88], [-1.99, 3.15, 31.64], [-3.88, 5.07, 31.35], [-1.88, 1.28, 29.52], [-3.81, 3.15, 29.04], [-3.86, 1.42, 29.09], [-3.36, 0.88, 27.37], [-2.01, 1.21, 47.08], [-2.01, 1.05, 45.42], [-2.01, 7.06, 45.2], [-3.88, 1.32, 44.91], [-2.01, 5.19, 43.06], [-3.88, 7.18, 42.79], [-3.87, 5.45, 42.56], [-3.88, 5.3, 40.89], [-2.0, 7.24, 40.31], [-2.0, 7.39, 38.64], [-2.0, 5.26, 38.41], [-3.88, 7.12, 38.13], [-2.0, 7.1, 36.3], [-3.87, 1.22, 36.02], [-3.87, 6.83, 35.8], [-3.87, 6.99, 34.13], [-2.0, 1.18, 33.54], [-2.0, 1.04, 31.89], [-2.08, 7.05, 31.65], [-3.91, 1.29, 31.17], [-1.99, 5.21, 29.55], [-3.95, 7.11, 29.36], [-3.89, 5.38, 29.04], [-3.86, 5.29, 27.38]], "relaxed_positions_A": [[-0.04, 0.75, 6.68], [-2.97, 2.34, 7.3], [-4.02, 1.05, 6.82], [-1.34, 1.63, 7.15], [-3.43, 3.83, 6.95], [-5.53, 6.88, 7.17], [-2.66, 6.31, 7.53], [-3.93, 7.31, 7.78], [-1.16, 6.42, 8.29], [-1.21, 1.58, 8.97], [-2.96, 4.72, 8.27], [-1.27, 4.86, 8.97], [-2.72, 2.3, 9.12], [-4.03, 7.73, 9.45], [-1.15, 7.7, 9.46], [-5.45, 2.43, 9.46], [-4.15, 4.97, 9.58], [-0.03, 4.11, 9.89], [-4.01, 1.61, 9.98], [-4.0, 6.41, 10.53], [-1.17, 7.4, 11.14], [-5.39, 6.51, 11.55], [-2.6, 6.5, 11.53], [-0.32, 3.87, 11.63], [-4.08, 1.69, 11.7], [-1.28, 1.16, 12.01], [-0.0, 2.3, 12.28], [-0.0, 5.22, 12.66], [-2.81, 1.35, 12.83], [-2.81, 6.17, 13.21], [-4.08, 5.03, 13.48], [-1.28, 5.56, 13.79], [-3.12, 7.74, 13.86], [-5.4, 2.66, 13.96], [-2.59, 2.63, 13.99], [-3.97, 3.56, 14.4], [-1.17, 2.56, 14.98], [-1.17, 5.5, 15.52], [-2.81, 0.22, 15.55], [-1.28, 1.03, 15.79], [-2.59, 6.32, 16.08], [-3.97, 3.87, 16.1], [-1.16, 3.87, 16.1], [-5.4, 6.32, 16.12], [-4.08, 1.03, 16.4], [-0.0, 0.22, 16.65], [-3.97, 5.5, 16.68], [-3.97, 2.56, 17.22], [-1.17, 3.56, 17.8], [-5.4, 2.63, 18.21], [-2.59, 2.66, 18.23], [-0.32, 0.0, 18.33], [-4.08, 5.56, 18.41], [-1.28, 5.03, 18.71], [-0.0, 6.17, 18.98], [-0.0, 1.35, 19.37], [-2.81, 5.22, 19.53], [-2.81, 2.3, 19.92], [-4.08, 1.16, 20.19], [-1.24, 1.72, 20.53], [-3.12, 3.88, 20.58], [-5.4, 6.51, 20.66], [-2.58, 6.52, 20.63], [-3.98, 7.4, 21.06], [-1.2, 6.46, 21.65], [-1.2, 1.63, 22.28], [-2.83, 4.1, 22.28], [-1.33, 4.97, 22.53], [-2.62, 2.44, 22.73], [-3.95, 7.69, 22.73], [-1.21, 7.74, 22.79], [-5.49, 2.28, 23.08], [-4.04, 4.86, 23.22], [-0.05, 4.69, 23.68], [-3.95, 1.56, 23.27], [-3.97, 6.43, 23.93], [-1.2, 7.25, 24.48], [-5.51, 6.25, 24.63], [-2.77, 6.83, 25.06], [-0.3, 3.2, 24.45], [-4.05, 1.6, 25.0], [-1.23, 0.89, 25.52], [-11.21, 2.01, 25.67], [-2.92, 0.65, 25.83], [-5.66, 0.75, 6.68], [-8.59, 2.34, 7.3], [-9.63, 1.05, 6.82], [-6.95, 1.63, 7.15], [-9.04, 3.83, 6.95], [-11.15, 6.88, 7.17], [-8.28, 6.31, 7.53], [-9.55, 7.31, 7.78], [-6.77, 6.42, 8.29], [-6.82, 1.58, 8.97], [-8.57, 4.72, 8.27], [-6.88, 4.86, 8.97], [-8.33, 2.3, 9.12], [-9.64, 7.73, 9.45], [-6.77, 7.7, 9.46], [-11.06, 2.43, 9.46], [-9.76, 4.97, 9.58], [-5.64, 4.11, 9.89], [-9.63, 1.61, 9.98], [-9.61, 6.41, 10.53], [-6.79, 7.4, 11.14], [-11.0, 6.51, 11.55], [-8.21, 6.5, 11.53], [-5.93, 3.87, 11.63], [-9.7, 1.69, 11.7], [-6.89, 1.16, 12.01], [-5.61, 2.3, 12.28], [-5.61, 5.22, 12.66], [-8.42, 1.35, 12.83], [-8.42, 6.17, 13.21], [-9.7, 5.03, 13.48], [-6.89, 5.56, 13.79], [-8.74, 7.74, 13.86], [-11.01, 2.66, 13.96], [-8.2, 2.63, 13.99], [-9.59, 3.56, 14.4], [-6.78, 2.56, 14.98], [-6.78, 5.5, 15.52], [-8.42, 0.22, 15.55], [-6.89, 1.03, 15.79], [-8.2, 6.32, 16.08], [-9.58, 3.87, 16.1], [-6.78, 3.87, 16.1], [-11.01, 6.32, 16.12], [-9.7, 1.03, 16.4], [-5.61, 0.22, 16.65], [-9.59, 5.5, 16.68], [-9.59, 2.56, 17.22], [-6.78, 3.56, 17.8], [-11.01, 2.63, 18.21], [-8.2, 2.66, 18.23], [-5.93, 0.0, 18.33], [-9.7, 5.56, 18.41], [-6.89, 5.03, 18.71], [-5.61, 6.17, 18.98], [-5.61, 1.35, 19.37], [-8.42, 5.22, 19.53], [-8.42, 2.3, 19.92], [-9.7, 1.16, 20.19], [-6.87, 1.72, 20.51], [-8.72, 3.87, 20.59], [-11.02, 6.53, 20.67], [-8.21, 6.51, 20.66], [-9.6, 7.42, 21.11], [-6.8, 6.41, 21.66], [-6.82, 1.61, 22.24], [-8.4, 4.1, 22.29], [-6.91, 4.94, 22.58], [-8.25, 2.44, 22.79], [-9.63, 0.01, 22.8], [-6.87, 7.71, 22.74], [-11.13, 2.41, 23.18], [-9.62, 4.93, 23.16], [-5.72, 4.67, 23.86], [-9.59, 1.61, 23.43], [-9.58, 6.46, 23.98], [-6.78, 7.29, 24.41], [-11.16, 6.14, 24.66], [-8.34, 6.86, 25.08], [-6.18, 3.76, 25.19], [-9.66, 1.5, 25.18], [-6.76, 1.0, 25.34], [-5.68, 2.22, 24.9], [-8.34, 0.68, 25.87], [-5.76, 5.09, 47.12], [-5.76, 4.93, 45.46], [-5.76, 3.2, 45.24], [-7.64, 5.2, 44.95], [-5.76, 1.32, 43.1], [-7.64, 3.32, 42.83], [-7.63, 1.59, 42.6], [-7.63, 1.44, 40.93], [-5.76, 3.37, 40.35], [-5.76, 3.53, 38.68], [-5.76, 1.39, 38.45], [-7.63, 3.26, 38.17], [-5.76, 3.24, 36.34], [-7.63, 5.11, 36.06], [-7.63, 2.97, 35.84], [-7.63, 3.13, 34.17], [-5.75, 5.06, 33.58], [-5.76, 4.89, 31.92], [-5.76, 3.13, 31.69], [-7.62, 5.08, 31.41], [-5.77, 1.37, 28.96], [-7.72, 3.19, 29.19], [-7.64, 1.45, 29.13], [-8.32, 0.92, 27.48], [-5.76, 1.22, 47.12], [-5.76, 1.06, 45.46], [-5.76, 7.07, 45.24], [-7.64, 1.33, 44.95], [-5.76, 5.2, 43.1], [-7.64, 7.19, 42.83], [-7.63, 5.46, 42.6], [-7.63, 5.31, 40.93], [-5.76, 7.24, 40.35], [-5.76, 7.4, 38.68], [-5.76, 5.26, 38.45], [-7.63, 7.13, 38.17], [-5.76, 7.11, 36.34], [-7.63, 1.23, 36.06], [-7.63, 6.84, 35.84], [-7.63, 7.0, 34.17], [-5.75, 1.19, 33.58], [-5.75, 1.04, 31.93], [-5.75, 7.04, 31.69], [-7.57, 1.32, 31.25], [-5.76, 5.09, 29.58], [-7.57, 7.13, 29.42], [-7.62, 5.38, 29.11], [-7.66, 5.31, 27.45], [-9.5, 5.09, 47.12], [-9.5, 4.93, 45.46], [-9.51, 3.2, 45.24], [-0.15, 5.2, 44.95], [-9.51, 1.32, 43.1], [-0.15, 3.32, 42.83], [-0.14, 1.59, 42.6], [-0.14, 1.44, 40.93], [-9.5, 3.37, 40.35], [-9.5, 3.53, 38.68], [-9.5, 1.39, 38.45], [-0.14, 3.26, 38.17], [-9.5, 3.24, 36.34], [-0.14, 5.11, 36.06], [-0.14, 2.97, 35.84], [-0.14, 3.13, 34.17], [-9.5, 5.06, 33.58], [-9.5, 4.93, 31.92], [-9.53, 3.17, 31.71], [-0.14, 5.25, 31.41], [-9.63, 1.32, 29.7], [-0.16, 3.37, 29.6], [-0.12, 1.74, 29.12], [-11.17, 2.15, 27.34], [-9.5, 1.22, 47.12], [-9.5, 1.06, 45.46], [-9.51, 7.07, 45.24], [-0.15, 1.33, 44.95], [-9.51, 5.2, 43.1], [-0.15, 7.19, 42.83], [-0.14, 5.46, 42.6], [-0.14, 5.31, 40.93], [-9.5, 7.24, 40.35], [-9.5, 7.4, 38.68], [-9.5, 5.26, 38.45], [-0.14, 7.13, 38.17], [-9.5, 7.11, 36.34], [-0.14, 1.23, 36.06], [-0.14, 6.84, 35.84], [-0.14, 7.0, 34.17], [-9.5, 1.19, 33.58], [-9.51, 1.06, 31.92], [-9.42, 7.05, 31.71], [-0.15, 1.21, 31.44], [-9.53, 5.25, 29.61], [-0.12, 7.28, 28.87], [-0.14, 5.54, 29.08], [-0.15, 4.98, 27.5], [-2.02, 5.09, 47.12], [-2.02, 4.93, 45.46], [-2.02, 3.2, 45.24], [-3.89, 5.2, 44.95], [-2.02, 1.32, 43.1], [-3.89, 3.32, 42.83], [-3.89, 1.59, 42.6], [-3.89, 1.44, 40.93], [-2.01, 3.37, 40.35], [-2.02, 3.53, 38.68], [-2.02, 1.39, 38.45], [-3.89, 3.26, 38.17], [-2.01, 3.24, 36.34], [-3.88, 5.11, 36.06], [-3.88, 2.97, 35.84], [-3.88, 3.13, 34.17], [-2.01, 5.06, 33.58], [-2.01, 4.93, 31.92], [-1.99, 3.17, 31.7], [-3.89, 5.07, 31.4], [-1.86, 1.31, 29.59], [-3.79, 3.17, 29.15], [-3.87, 1.42, 29.09], [-3.37, 0.85, 27.4], [-2.02, 1.22, 47.12], [-2.02, 1.06, 45.46], [-2.02, 7.07, 45.24], [-3.89, 1.33, 44.95], [-2.02, 5.2, 43.1], [-3.89, 7.19, 42.83], [-3.89, 5.46, 42.6], [-3.89, 5.31, 40.93], [-2.01, 7.24, 40.35], [-2.02, 7.4, 38.68], [-2.02, 5.26, 38.45], [-3.89, 7.13, 38.17], [-2.01, 7.11, 36.34], [-3.88, 1.23, 36.06], [-3.88, 6.84, 35.84], [-3.88, 7.0, 34.17], [-2.01, 1.19, 33.58], [-2.01, 1.07, 31.92], [-2.1, 7.06, 31.7], [-3.93, 1.32, 31.23], [-1.99, 5.26, 29.6], [-3.95, 7.12, 29.43], [-3.89, 5.37, 29.1], [-3.88, 5.3, 27.44]], "largest_force_eV_per_A": 0.071}, "notes_on_the_results": {"warnings": ["The slab of Si₃N₄ carries a field, by which its levels are put 0.16 eV higher at the interface than in its middle. The values are less sure for that.", "Alone, the slab of Si₃N₄ has states deep in its gap, as a face that isn't fully reconstructed does. Its bare levels, the dipole and the work may therefore be far from a real surface's, and so may the line-up where the crystals hardly bond.", "The joined cell has next to no gap in r²SCAN, so the offsets depend on how the states there are filled."]}, "run_times": ["structure search with the learned potential PET-MAD and D3 (312 atoms): 1,588 s on 16 vCPUs (AMD EPYC).", "r²SCAN+rVV10 potentials and edges of a bulk crystal in our DFT code, 2 runs (16 to 28 atoms): 6 to 8 s each on 16 vCPUs (AMD EPYC).", "HSE06 band edges of a bulk crystal in our DFT code, 2 runs (16 to 28 atoms): 12 to 13 s each on 16 vCPUs (AMD EPYC, Intel Xeon).", "r²SCAN+rVV10 relaxation of a slab in our DFT code, 5 runs (144 to 312 atoms): 77 to 1,134 s each on 16 vCPUs (AMD EPYC).", "r²SCAN+rVV10 single point of a slab in our DFT code, 5 runs (144 to 312 atoms): 57 to 516 s each on 16 vCPUs (AMD EPYC, Intel Xeon)."]}